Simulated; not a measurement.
{"series": "On bare bixbyite In₂O₃(111), one In atom takes 3 Cl and then one py after another", "what_changes": "their number", "about": "These values are gathered from the members' own records, and the series may have further members that aren't given here. A pair of members is compared in the methods that have both. The methods disagree on it if two put it in opposite orders, each by more than any stated margin, and it's otherwise too close to tell if one is within that margin. Signs are counted likewise. A percentage is null where the mean size is within the margin. Agreement between methods doesn't show that they're right.", "quantities": [{"quantity": "the energy to take up the last ligand, in eV", "methods_and_checks": ["A model of a step in thermal atomic layer etching. Materials and reagents are varied systematically, so this pair needn't be a known or workable etch. Each value is the energy of its equation's right side less the left, so a large positive one is a very unfavourable step. What isn't in square brackets is a gas. Each gas is the one written molecule, though some would condense or form dimers, as those of Al and Ga do strongly. Plane-wave PAW DFT, with no zero-point terms. Learned potentials proposed the structures, r²SCAN+rVV10 converged them, and any other method is a single point on those. RPBE has no dispersion term, so can put a state that dispersion binds, as it does a large adsorbed molecule, far too high. This sort of step hasn't been checked against measurements on surfaces. With two or more ligands on the atom, one search alone can miss a far lower form. "], "members": [{"member": "1", "note": "[In with 3 Cl, 3 H] + pyridine → [In with 3 Cl and 1 py, 3 H]. With 3 Cl, 3 of the surface's own O have changed site. That state's energy includes this, on which the methods can differ much. With 3 Cl, a ligand is mainly bonded to a neighbouring In atom. With 3 Cl and 1 py, 1 Cl lies under the surface, and no way there was calculated. So that state's energy isn't that of binding on top. With 3 Cl and 1 py, 2 of the surface's own O have changed site. That state's energy includes this, on which the methods can differ much. py is pyridine. By a learned potential, the surface with 3 Cl on its In atom and 3 H on its O atoms is metastable by about 1.0 eV.", "r²SCAN+rVV10": -1.11, "HSE06-D3(BJ)": -1.15, "rev-vdW-DF2": -1.08, "RPBE": -0.54, "ωB97M-V": -1.24}, {"member": "2", "note": "[In with 3 Cl and 1 py, 3 H] + pyridine → [In with 3 Cl and 2 py, 3 H]. With 3 Cl and 1 py, 1 Cl lies under the surface, and no way there was calculated. So that state's energy isn't that of binding on top. With 3 Cl and 1 py, 2 of the surface's own O have changed site. That state's energy includes this, on which the methods can differ much. With 3 Cl and 2 py, the In atom has moved 4.9 Å from its site, and is already partly removed. py is pyridine. By a learned potential, the surface with 3 Cl and 2 py on its In atom and 3 H on its O atoms is metastable by about 0.8 eV. Its own record lists a doubt.", "r²SCAN+rVV10": -0.47, "HSE06-D3(BJ)": -0.64, "rev-vdW-DF2": -0.56, "RPBE": -0.07, "ωB97M-V": -0.35}], "agreement": {"margin": 0.03, "all methods but RPBE": {"on_each_member's_sign": {"agree": 2, "disagree": 0}, "on_each_pair's_order": {"agree": 1, "disagree": 0}}, "all methods": {"on_each_member's_sign": {"agree": 2, "disagree": 0}, "on_each_pair's_order": {"agree": 1, "disagree": 0}}, "HSE06-D3(BJ) against r²SCAN+rVV10": {"on_each_member's_sign": {"agree": 2, "disagree": 0}, "on_each_pair's_order": {"agree": 1, "disagree": 0}, "mean_difference": -0.105, "mean_absolute_difference_as_percent_of_the_mean_size": 13.3, "mean_absolute_difference_in_changes_between_members_as_percent_of_their_mean_size": 20.3}, "rev-vdW-DF2 against r²SCAN+rVV10": {"on_each_member's_sign": {"agree": 2, "disagree": 0}, "on_each_pair's_order": {"agree": 1, "disagree": 0}, "mean_difference": -0.03, "mean_absolute_difference_as_percent_of_the_mean_size": 7.6, "mean_absolute_difference_in_changes_between_members_as_percent_of_their_mean_size": 18.8}, "ωB97M-V against r²SCAN+rVV10": {"on_each_member's_sign": {"agree": 2, "disagree": 0}, "on_each_pair's_order": {"agree": 1, "disagree": 0}, "mean_difference": -0.005, "mean_absolute_difference_as_percent_of_the_mean_size": 15.8, "mean_absolute_difference_in_changes_between_members_as_percent_of_their_mean_size": 39.1}, "RPBE against r²SCAN+rVV10": {"on_each_member's_sign": {"agree": 2, "disagree": 0}, "on_each_pair's_order": {"agree": 1, "disagree": 0}, "mean_difference": 0.485, "mean_absolute_difference_as_percent_of_the_mean_size": 61.4, "mean_absolute_difference_in_changes_between_members_as_percent_of_their_mean_size": 26.6}}}, {"quantity": "the energy for the atom to leave with its ligands, in eV", "methods_and_checks": ["A model of a step in thermal atomic layer etching. Materials and reagents are varied systematically, so this pair needn't be a known or workable etch. Each value is the energy of its equation's right side less the left, so a large positive one is a very unfavourable step. What isn't in square brackets is a gas. Each gas is the one written molecule, though some would condense or form dimers, as those of Al and Ga do strongly. Plane-wave PAW DFT, with no zero-point terms. Learned potentials proposed the structures, r²SCAN+rVV10 converged them, and any other method is a single point on those. RPBE has no dispersion term, so can put a state that dispersion binds, as it does a large adsorbed molecule, far too high. This sort of step hasn't been checked against measurements on surfaces. With two or more ligands on the atom, one search alone can miss a far lower form. "], "members": [{"member": "1", "note": "[In with 3 Cl and 1 py, 3 H] → [vacancy, 3 H] + InCl₃(py). With 3 Cl and 1 py, 1 Cl lies under the surface, and no way there was calculated. So that state's energy isn't that of binding on top. With 3 Cl and 1 py, 2 of the surface's own O have changed site. That state's energy includes this, on which the methods can differ much. By a learned potential, the surface with 3 Cl and 1 py on its In atom and 3 H on its O atoms is metastable by about 0.5 eV.", "r²SCAN+rVV10": 3.57, "HSE06-D3(BJ)": 3.46, "rev-vdW-DF2": 2.8, "RPBE": 0.69, "ωB97M-V": 3.73}, {"member": "2", "note": "[In with 3 Cl and 2 py, 3 H] → [vacancy, 3 H] + InCl₃(py)₂. With 3 Cl and 2 py, the In atom has moved 4.9 Å from its site, and is already partly removed. By a learned potential, the surface with 3 Cl and 2 py on its In atom and 3 H on its O atoms is metastable by about 0.8 eV. Its own record lists a doubt.", "r²SCAN+rVV10": 3.12, "HSE06-D3(BJ)": 3.26, "rev-vdW-DF2": 2.57, "RPBE": 0.39, "ωB97M-V": 3.19}], "agreement": {"margin": 0.03, "all methods but RPBE": {"on_each_member's_sign": {"agree": 2, "disagree": 0}, "on_each_pair's_order": {"agree": 1, "disagree": 0}}, "all methods": {"on_each_member's_sign": {"agree": 2, "disagree": 0}, "on_each_pair's_order": {"agree": 1, "disagree": 0}}, "HSE06-D3(BJ) against r²SCAN+rVV10": {"on_each_member's_sign": {"agree": 2, "disagree": 0}, "on_each_pair's_order": {"agree": 1, "disagree": 0}, "mean_difference": 0.015, "mean_absolute_difference_as_percent_of_the_mean_size": 3.7, "mean_absolute_difference_in_changes_between_members_as_percent_of_their_mean_size": 55.6}, "rev-vdW-DF2 against r²SCAN+rVV10": {"on_each_member's_sign": {"agree": 2, "disagree": 0}, "on_each_pair's_order": {"agree": 1, "disagree": 0}, "mean_difference": -0.66, "mean_absolute_difference_as_percent_of_the_mean_size": 19.7, "mean_absolute_difference_in_changes_between_members_as_percent_of_their_mean_size": 48.9}, "ωB97M-V against r²SCAN+rVV10": {"on_each_member's_sign": {"agree": 2, "disagree": 0}, "on_each_pair's_order": {"agree": 1, "disagree": 0}, "mean_difference": 0.115, "mean_absolute_difference_as_percent_of_the_mean_size": 3.4, "mean_absolute_difference_in_changes_between_members_as_percent_of_their_mean_size": 20.0}, "RPBE against r²SCAN+rVV10": {"on_each_member's_sign": {"agree": 2, "disagree": 0}, "on_each_pair's_order": {"agree": 1, "disagree": 0}, "mean_difference": -2.8, "mean_absolute_difference_as_percent_of_the_mean_size": 83.9, "mean_absolute_difference_in_changes_between_members_as_percent_of_their_mean_size": 33.3}}}, {"quantity": "the energy of the whole removal from this site, in eV", "methods_and_checks": ["A model of a step in thermal atomic layer etching. Materials and reagents are varied systematically, so this pair needn't be a known or workable etch. Each value is the energy of its equation's right side less the left, so a large positive one is a very unfavourable step. What isn't in square brackets is a gas. Each gas is the one written molecule, though some would condense or form dimers, as those of Al and Ga do strongly. Plane-wave PAW DFT, with no zero-point terms. Learned potentials proposed the structures, r²SCAN+rVV10 converged them, and any other method is a single point on those. RPBE has no dispersion term, so can put a state that dispersion binds, as it does a large adsorbed molecule, far too high. This sort of step hasn't been checked against measurements on surfaces. With two or more ligands on the atom, one search alone can miss a far lower form. "], "members": [{"member": "1", "note": "[surface] + 3 HCl + pyridine → [vacancy, 3 H] + InCl₃(py).", "r²SCAN+rVV10": -2.79, "HSE06-D3(BJ)": -2.88, "rev-vdW-DF2": -2.59, "RPBE": -2.51, "ωB97M-V": -2.79}, {"member": "2", "note": "[surface] + 3 HCl + 2 pyridine → [vacancy, 3 H] + InCl₃(py)₂. Its own record lists a doubt.", "r²SCAN+rVV10": -3.7, "HSE06-D3(BJ)": -3.72, "rev-vdW-DF2": -3.39, "RPBE": -2.88, "ωB97M-V": -3.67}], "agreement": {"margin": 0.03, "all methods but RPBE": {"on_each_member's_sign": {"agree": 2, "disagree": 0}, "on_each_pair's_order": {"agree": 1, "disagree": 0}}, "all methods": {"on_each_member's_sign": {"agree": 2, "disagree": 0}, "on_each_pair's_order": {"agree": 1, "disagree": 0}}, "HSE06-D3(BJ) against r²SCAN+rVV10": {"on_each_member's_sign": {"agree": 2, "disagree": 0}, "on_each_pair's_order": {"agree": 1, "disagree": 0}, "mean_difference": -0.055, "mean_absolute_difference_as_percent_of_the_mean_size": 1.7, "mean_absolute_difference_in_changes_between_members_as_percent_of_their_mean_size": 7.7}, "rev-vdW-DF2 against r²SCAN+rVV10": {"on_each_member's_sign": {"agree": 2, "disagree": 0}, "on_each_pair's_order": {"agree": 1, "disagree": 0}, "mean_difference": 0.255, "mean_absolute_difference_as_percent_of_the_mean_size": 7.9, "mean_absolute_difference_in_changes_between_members_as_percent_of_their_mean_size": 12.1}, "ωB97M-V against r²SCAN+rVV10": {"on_each_member's_sign": {"agree": 2, "disagree": 0}, "on_each_pair's_order": {"agree": 1, "disagree": 0}, "mean_difference": 0.015, "mean_absolute_difference_as_percent_of_the_mean_size": 0.5, "mean_absolute_difference_in_changes_between_members_as_percent_of_their_mean_size": 3.3}, "RPBE against r²SCAN+rVV10": {"on_each_member's_sign": {"agree": 2, "disagree": 0}, "on_each_pair's_order": {"agree": 1, "disagree": 0}, "mean_difference": 0.55, "mean_absolute_difference_as_percent_of_the_mean_size": 16.9, "mean_absolute_difference_in_changes_between_members_as_percent_of_their_mean_size": 59.3}}}, {"quantity": "the energy of the whole removal from the bulk crystal, in eV", "methods_and_checks": ["A model of a step in thermal atomic layer etching. Materials and reagents are varied systematically, so this pair needn't be a known or workable etch. Each value is the energy of its equation's right side less the left, so a large positive one is a very unfavourable step. What isn't in square brackets is a gas. Each gas is the one written molecule, though some would condense or form dimers, as those of Al and Ga do strongly. Plane-wave PAW DFT, with no zero-point terms. Learned potentials proposed the structures, r²SCAN+rVV10 converged them, and any other method is a single point on those. RPBE has no dispersion term, so can put a state that dispersion binds, as it does a large adsorbed molecule, far too high. This sort of step hasn't been checked against measurements on surfaces. With two or more ligands on the atom, one search alone can miss a far lower form. "], "members": [{"member": "1", "note": "[In's share of the crystal] + 3 HCl + pyridine → InCl₃(py) + 1.5 H₂O.", "r²SCAN+rVV10": -1.55, "HSE06-D3(BJ)": -1.74, "rev-vdW-DF2": -1.67, "RPBE": -2.2, "ωB97M-V": -1.61}, {"member": "2", "note": "[In's share of the crystal] + 3 HCl + 2 pyridine → InCl₃(py)₂ + 1.5 H₂O. Its own record lists a doubt.", "r²SCAN+rVV10": -2.47, "HSE06-D3(BJ)": -2.58, "rev-vdW-DF2": -2.46, "RPBE": -2.57, "ωB97M-V": -2.49}], "agreement": {"margin": 0.03, "all methods but RPBE": {"on_each_member's_sign": {"agree": 2, "disagree": 0}, "on_each_pair's_order": {"agree": 1, "disagree": 0}}, "all methods": {"on_each_member's_sign": {"agree": 2, "disagree": 0}, "on_each_pair's_order": {"agree": 1, "disagree": 0}}, "HSE06-D3(BJ) against r²SCAN+rVV10": {"on_each_member's_sign": {"agree": 2, "disagree": 0}, "on_each_pair's_order": {"agree": 1, "disagree": 0}, "mean_difference": -0.15, "mean_absolute_difference_as_percent_of_the_mean_size": 7.5, "mean_absolute_difference_in_changes_between_members_as_percent_of_their_mean_size": 8.7}, "rev-vdW-DF2 against r²SCAN+rVV10": {"on_each_member's_sign": {"agree": 2, "disagree": 0}, "on_each_pair's_order": {"agree": 1, "disagree": 0}, "mean_difference": -0.055, "mean_absolute_difference_as_percent_of_the_mean_size": 3.2, "mean_absolute_difference_in_changes_between_members_as_percent_of_their_mean_size": 14.1}, "ωB97M-V against r²SCAN+rVV10": {"on_each_member's_sign": {"agree": 2, "disagree": 0}, "on_each_pair's_order": {"agree": 1, "disagree": 0}, "mean_difference": -0.04, "mean_absolute_difference_as_percent_of_the_mean_size": 2.0, "mean_absolute_difference_in_changes_between_members_as_percent_of_their_mean_size": 4.3}, "RPBE against r²SCAN+rVV10": {"on_each_member's_sign": {"agree": 2, "disagree": 0}, "on_each_pair's_order": {"agree": 1, "disagree": 0}, "mean_difference": -0.375, "mean_absolute_difference_as_percent_of_the_mean_size": 18.7, "mean_absolute_difference_in_changes_between_members_as_percent_of_their_mean_size": 59.8}}}]}